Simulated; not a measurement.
{"series": "Cu clusters on TiN(111), with a full layer of O in the places of the next N, and H on one O in three", "what_changes": "the number of atoms", "about": "These values are gathered from the members' own records, and the series may have further members that aren't given here. A pair of members is compared in the methods that have both. The methods disagree on it if two put it in opposite orders, each by more than any stated margin, and it's otherwise too close to tell if one is within that margin. Signs are counted likewise. A percentage is null where the mean size is within the margin. Agreement between methods doesn't show that they're right.", "quantities": [{"quantity": "heaped less flat, for the whole cluster (positive if flat is lower), in eV", "methods_and_checks": ["Slab DFT in our DFT code, on the lowest flat and heaped clusters that a search with learned potentials and DFT found. Each semilocal method relaxed those, and any hybrid's or VASP's values are single points. A positive binding is a gain. One that breaks or much stretches a bond of the slab counts as reacted, and is used only where no other was found, or where most clusters react. A cluster is heaped if an atom sits on top of others, or stands over 1.2 Å above one and clearly further from the slab, so an upright one counts. Any other is called flat, and can be tilted, puckered or even three-dimensional. Either may be a saddle. This method missed our own marks against measurements. In r²SCAN+rVV10, dimers' binding on metals had a median error of 47% (0.09 eV; always guessing the measured median gives 34%), too strong in 6 of 14, with the right sign in 10 of 11 changes over 0.1 eV. Lone atoms' binding, nearly all on metals, had a median error of 26% (0.53 eV; always guessing the measured median gives 15%), too strong in 21 of 26, with the right sign in 48 of 62 changes over 0.1 eV. Whether the flat cluster of six is the lower gave the observed wetting in 50 of 59 pairs, and wrongly said 'wets' in 9 and 'does not wet' in 0, while guessing that metals alone are wetted gets 50. No nitride, silica or passivated face was among these. The search can miss a form's lowest cluster, and the slab, its mesh or a sheet's cell can be too small. A search of twice the effort from another seed, on 25 random pairs whose surface mostly stays intact, ended over 0.1 eV lower for 8 of 129 structures and as much higher for 1 (by at most 1.2 eV, or 11% of that one's binding against free atoms). It found 6 forms that the first hadn't, and missed 3. With a denser mesh (and a metal one layer thicker) or a wider sheet, the binding per atom of 12 clusters of four against free atoms moved by at most 0.09 eV (2%). Heaped less flat moved by at most 0.11 eV (10% of its mean size), but for one case whose new search missed the lowest heap, by 2.0 eV."], "members": [{"member": "2 atoms", "note": "In RPBE its lone adatom is another, from a wider search. Its own record lists doubts.", "r²SCAN+rVV10": -0.09, "RPBE": -0.43, "PBEsol": -0.17}, {"member": "3 atoms", "note": "In RPBE its lone adatom is another, from a wider search. Its own record lists doubts.", "r²SCAN+rVV10": -0.85, "RPBE": -1.27, "PBEsol": -0.89}, {"member": "4 atoms", "note": "Its flat form's atoms differ in height by 1.2 Å, so that form isn't a level layer. In RPBE its lone adatom is another, from a wider search. Its own record lists doubts.", "r²SCAN+rVV10": -1.45, "RPBE": -1.08, "PBEsol": -1.35}, {"member": "5 atoms", "note": "Its flat form's atoms differ in height by 1.1 Å, so that form isn't a level layer. In RPBE its lone adatom is another, from a wider search. Its own record lists doubts.", "r²SCAN+rVV10": -0.21, "RPBE": -0.65, "PBEsol": -0.26}, {"member": "6 atoms", "note": "Its flat form's atoms differ in height by 1.1 Å, so that form isn't a level layer. A reacted structure lies 0.9 eV lower in r²SCAN+rVV10. In RPBE its lone adatom is another, from a wider search. Its own record lists doubts.", "r²SCAN+rVV10": -0.5, "RPBE": -0.49, "PBEsol": -0.6}], "agreement": {"margin": 0.05, "all methods": {"on_each_member's_sign": {"agree": 5, "disagree": 0}, "on_each_pair's_order": {"agree": 8, "disagree": 2}}, "RPBE against r²SCAN+rVV10": {"on_each_member's_sign": {"agree": 5, "disagree": 0}, "on_each_pair's_order": {"agree": 8, "disagree": 2}, "mean_difference": -0.164, "mean_absolute_difference_as_percent_of_the_mean_size": 51.0, "mean_absolute_difference_in_changes_between_members_as_percent_of_their_mean_size": 61.0}, "PBEsol against r²SCAN+rVV10": {"on_each_member's_sign": {"agree": 5, "disagree": 0}, "on_each_pair's_order": {"agree": 10, "disagree": 0}, "mean_difference": -0.034, "mean_absolute_difference_as_percent_of_the_mean_size": 11.9, "mean_absolute_difference_in_changes_between_members_as_percent_of_their_mean_size": 13.1}}}, {"quantity": "binding of the last atom, against a lone adatom, in eV", "methods_and_checks": ["Slab DFT in our DFT code, on the lowest flat and heaped clusters that a search with learned potentials and DFT found. Each semilocal method relaxed those, and any hybrid's or VASP's values are single points. A positive binding is a gain. One that breaks or much stretches a bond of the slab counts as reacted, and is used only where no other was found, or where most clusters react. A cluster is heaped if an atom sits on top of others, or stands over 1.2 Å above one and clearly further from the slab, so an upright one counts. Any other is called flat, and can be tilted, puckered or even three-dimensional. Either may be a saddle. This method missed our own marks against measurements. In r²SCAN+rVV10, dimers' binding on metals had a median error of 47% (0.09 eV; always guessing the measured median gives 34%), too strong in 6 of 14, with the right sign in 10 of 11 changes over 0.1 eV. Lone atoms' binding, nearly all on metals, had a median error of 26% (0.53 eV; always guessing the measured median gives 15%), too strong in 21 of 26, with the right sign in 48 of 62 changes over 0.1 eV. Whether the flat cluster of six is the lower gave the observed wetting in 50 of 59 pairs, and wrongly said 'wets' in 9 and 'does not wet' in 0, while guessing that metals alone are wetted gets 50. No nitride, silica or passivated face was among these. The search can miss a form's lowest cluster, and the slab, its mesh or a sheet's cell can be too small. A search of twice the effort from another seed, on 25 random pairs whose surface mostly stays intact, ended over 0.1 eV lower for 8 of 129 structures and as much higher for 1 (by at most 1.2 eV, or 11% of that one's binding against free atoms). It found 6 forms that the first hadn't, and missed 3. With a denser mesh (and a metal one layer thicker) or a wider sheet, the binding per atom of 12 clusters of four against free atoms moved by at most 0.09 eV (2%). Heaped less flat moved by at most 0.11 eV (10% of its mean size), but for one case whose new search missed the lowest heap, by 2.0 eV."], "members": [{"member": "2 atoms", "note": "In RPBE its lone adatom is another, from a wider search. Its own record lists doubts.", "r²SCAN+rVV10": 1.43, "RPBE": 1.77, "PBEsol": 1.37}, {"member": "3 atoms", "note": "In RPBE its lone adatom is another, from a wider search. Its own record lists doubts.", "r²SCAN+rVV10": 1.85, "RPBE": 1.6, "PBEsol": 1.73}, {"member": "4 atoms", "note": "Its flat form's atoms differ in height by 1.2 Å, so that form isn't a level layer. In RPBE its lone adatom is another, from a wider search. Its own record lists doubts.", "r²SCAN+rVV10": 1.34, "RPBE": 0.97, "PBEsol": 1.21}, {"member": "5 atoms", "note": "Its flat form's atoms differ in height by 1.1 Å, so that form isn't a level layer. In RPBE its lone adatom is another, from a wider search. Its own record lists doubts.", "r²SCAN+rVV10": 1.98, "RPBE": 2.15, "PBEsol": 1.98}, {"member": "6 atoms", "note": "Its flat form's atoms differ in height by 1.1 Å, so that form isn't a level layer. A reacted structure lies 0.9 eV lower in r²SCAN+rVV10. In RPBE its lone adatom is another, from a wider search. Its own record lists doubts.", "r²SCAN+rVV10": 1.96, "RPBE": 1.72, "PBEsol": 1.96}], "agreement": {"margin": 0.05, "all methods": {"on_each_member's_sign": {"agree": 5, "disagree": 0}, "on_each_pair's_order": {"agree": 7, "disagree": 1, "too_close_to_tell": 2}}, "RPBE against r²SCAN+rVV10": {"on_each_member's_sign": {"agree": 5, "disagree": 0}, "on_each_pair's_order": {"agree": 7, "disagree": 1, "too_close_to_tell": 2}, "mean_difference": -0.07, "mean_absolute_difference_as_percent_of_the_mean_size": 16.0, "mean_absolute_difference_in_changes_between_members_as_percent_of_their_mean_size": 101.7}, "PBEsol against r²SCAN+rVV10": {"on_each_member's_sign": {"agree": 5, "disagree": 0}, "on_each_pair's_order": {"agree": 9, "disagree": 0, "too_close_to_tell": 1}, "mean_difference": -0.062, "mean_absolute_difference_as_percent_of_the_mean_size": 3.6, "mean_absolute_difference_in_changes_between_members_as_percent_of_their_mean_size": 21.0}}}, {"quantity": "energy per atom over the bulk metal, in eV", "methods_and_checks": ["Slab DFT in our DFT code, on the lowest flat and heaped clusters that a search with learned potentials and DFT found. Each semilocal method relaxed those, and any hybrid's or VASP's values are single points. A positive binding is a gain. One that breaks or much stretches a bond of the slab counts as reacted, and is used only where no other was found, or where most clusters react. A cluster is heaped if an atom sits on top of others, or stands over 1.2 Å above one and clearly further from the slab, so an upright one counts. Any other is called flat, and can be tilted, puckered or even three-dimensional. Either may be a saddle. This method missed our own marks against measurements. In r²SCAN+rVV10, dimers' binding on metals had a median error of 47% (0.09 eV; always guessing the measured median gives 34%), too strong in 6 of 14, with the right sign in 10 of 11 changes over 0.1 eV. Lone atoms' binding, nearly all on metals, had a median error of 26% (0.53 eV; always guessing the measured median gives 15%), too strong in 21 of 26, with the right sign in 48 of 62 changes over 0.1 eV. Whether the flat cluster of six is the lower gave the observed wetting in 50 of 59 pairs, and wrongly said 'wets' in 9 and 'does not wet' in 0, while guessing that metals alone are wetted gets 50. No nitride, silica or passivated face was among these. The search can miss a form's lowest cluster, and the slab, its mesh or a sheet's cell can be too small. A search of twice the effort from another seed, on 25 random pairs whose surface mostly stays intact, ended over 0.1 eV lower for 8 of 129 structures and as much higher for 1 (by at most 1.2 eV, or 11% of that one's binding against free atoms). It found 6 forms that the first hadn't, and missed 3. With a denser mesh (and a metal one layer thicker) or a wider sheet, the binding per atom of 12 clusters of four against free atoms moved by at most 0.09 eV (2%). Heaped less flat moved by at most 0.11 eV (10% of its mean size), but for one case whose new search missed the lowest heap, by 2.0 eV."], "members": [{"member": "2 atoms", "note": "In RPBE its lone adatom is another, from a wider search. Its own record lists doubts.", "r²SCAN+rVV10": 2.2, "RPBE": 1.66, "PBEsol": 2.14}, {"member": "3 atoms", "note": "In RPBE its lone adatom is another, from a wider search. Its own record lists doubts.", "r²SCAN+rVV10": 1.82, "RPBE": 1.42, "PBEsol": 1.8}, {"member": "4 atoms", "note": "Its flat form's atoms differ in height by 1.2 Å, so that form isn't a level layer. In RPBE its lone adatom is another, from a wider search. Its own record lists doubts.", "r²SCAN+rVV10": 1.76, "RPBE": 1.46, "PBEsol": 1.75}, {"member": "5 atoms", "note": "Its flat form's atoms differ in height by 1.1 Å, so that form isn't a level layer. In RPBE its lone adatom is another, from a wider search. Its own record lists doubts.", "r²SCAN+rVV10": 1.6, "RPBE": 1.25, "PBEsol": 1.57}, {"member": "6 atoms", "note": "Its flat form's atoms differ in height by 1.1 Å, so that form isn't a level layer. A reacted structure lies 0.9 eV lower in r²SCAN+rVV10. In RPBE its lone adatom is another, from a wider search. Its own record lists doubts.", "r²SCAN+rVV10": 1.49, "RPBE": 1.18, "PBEsol": 1.46}], "agreement": {"margin": 0.04, "all methods": {"on_each_member's_sign": {"agree": 5, "disagree": 0}, "on_each_pair's_order": {"agree": 9, "disagree": 0, "too_close_to_tell": 1}}, "RPBE against r²SCAN+rVV10": {"on_each_member's_sign": {"agree": 5, "disagree": 0}, "on_each_pair's_order": {"agree": 9, "disagree": 0, "too_close_to_tell": 1}, "mean_difference": -0.38, "mean_absolute_difference_as_percent_of_the_mean_size": 21.4, "mean_absolute_difference_in_changes_between_members_as_percent_of_their_mean_size": 34.8}, "PBEsol against r²SCAN+rVV10": {"on_each_member's_sign": {"agree": 5, "disagree": 0}, "on_each_pair's_order": {"agree": 10, "disagree": 0}, "mean_difference": -0.03, "mean_absolute_difference_as_percent_of_the_mean_size": 1.7, "mean_absolute_difference_in_changes_between_members_as_percent_of_their_mean_size": 6.7}}}]}